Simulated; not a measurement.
{"material": "P-43m Cu₃TaTe₄(110) on Pm-3m CsCl(110)", "family": "junctions of semiconductors and insulators", "design": {"substrate": "CsCl", "film": "Cu3TaTe4", "fit": 1}, "method": "One abrupt interface between two stoichiometric slabs in vacuum, at 0 K, with the film strained to the substrate. Indices are on the axes of each space group's standard setting. Each crystal was relaxed beforehand in r²SCAN+rVV10 in VASP. The learned potential PET-MAD ranked its faces and endings, and with D3 chose the arrangement, and but for magnetic metals and some other magnets set the film's thinning and inner displacements and each slab's far face, which DFT holds as they are. r²SCAN+rVV10 in our DFT code (PAW, 480 eV, dipole correction) relaxed up to 6 Å on each side of the interface, and the same atoms of each slab alone, for up to three pairs of endings. The values are those of the pair with the highest work of separation less the cost of its two cuts, which is the potential's less what the bare slabs gain in DFT. That pair's bare film is then compared, by its shape, with a table, made once beforehand, of the substrates that this library's calculations relaxed for the same cut of its face. Here the most like of them lies clearly above the lowest in a cell that tiles this one, of those with no more paired anions. So the film is also started from that lowest slab, strained to fit, and relaxed and run in the same way as the search's. It ends 0.11 J/m² lower, so the work of separation, the film's bare levels and the dipole are that film's. The field that carries the film's band edges to the interface in the joined cell is still fitted with the search's own film. Band edges are those of the unstrained bulk crystals in HSE06, plus any spin–orbit shift, lined up by the atoms' potentials in each slab's middle, and followed to the interface along any field there. The spin–orbit shifts of CsCl and Cu₃TaTe₄ are from r²SCAN in VASP.", "check_against_measurements": {"summary": "The valence offsets were compared with published measurements on 103 pairs, whatever face was measured, and the conduction offsets on 40, many of them derived from measured gaps. They were 0.91 and 0.93 eV off (root mean square). Half of the valence offsets were within 0.38 eV, but 19 missed by over 1 eV, and the worst by 3.9 eV. Sorted afterwards, those with a face that is said to be made neutral by a partly filled plane, or with a warning of a field, did no better than predicting no change, and those with a gap of over 6 eV were about 1.2 eV off. The work and the dipole are unchecked. About a fifth of the library was added after this comparison: most of its magnets, ordered alloys and semimetals, every crystal of over 24 atoms, and those with Pr, Nd or a noble gas.", "properties": {"valence offset": {"bar": "missed, with a mean error in a change of 0.92 eV, against a bar of 0.35 and 1.76 for predicting no change", "least_change_taken_as_resolved": "0.95 eV"}, "conduction offset": {"bar": "missed, with a mean error in a change of 0.70 eV, against a bar of 0.35 and 1.42 for predicting no change", "least_change_taken_as_resolved": "0.95 eV"}}}, "warnings": ["Nothing tests how far the two crystals would react in time, or whether this interface could be grown. Other faces, endings or oxygen contents can give very different values."], "caution": "Some of these results are doubtful; see the notes after them.", "substrate": {"formula": "CsCl", "space_group": "Pm-3m", "lattice_lengths_A": [4.092, 4.092, 4.092], "face": "(110)", "cells_in_the_ending": 1, "outer_planes_before_relaxing": "CsCl, CsCl at 2.9 Å", "on_the_relaxed_bare_face": "each element's outermost atom lies at a depth of 0.0 Å for Cs and 0.0 Å for Cl", "hse06_gap_eV": 6.59, "r2scan_rvv10_gap_without_spin_orbit_coupling_eV": 5.82, "spin_orbit_coupling_included": true, "bare_ionisation_energy_eV": 6.46, "bare_electron_affinity_eV": -0.13}, "film": {"formula": "Cu3TaTe4", "space_group": "P-43m", "lattice_lengths_A": [5.907, 5.907, 5.907], "face": "(110)", "cells_in_the_ending": 1, "outer_planes_before_relaxing": "CuTe, CuTaTe₂ at 2.2 Å (the cut goes through a plane of Cu₂Te₂, and leaves it partly filled, with CuTe)", "on_the_relaxed_bare_face": "each element's outermost atom lies at a depth of 0.0 Å for Te, 2.0 Å for Ta and 2.1 Å for Cu", "note": "The lattice lengths are the unstrained crystal's, and the bare levels the strained film's.", "hse06_gap_eV": 1.63, "r2scan_rvv10_gap_without_spin_orbit_coupling_eV": 1.26, "spin_orbit_coupling_included": true, "bare_ionisation_energy_eV": 5.74, "bare_electron_affinity_eV": 4.11}, "fit": "1 cell of Cu₃TaTe₄(110) on 2 of CsCl(110), with [001] along [1-10], in 47.4 Å² and 76 atoms; the film is strained by −2.0% and −2.0% in the plane and +1.6% along its normal", "values": {"valence_offset_eV": 2.83, "conduction_offset_eV": -2.12, "work_of_separation_J_per_m2": 0.35, "shortest_distance_across_A": 2.24, "interface_dipole_eV": null, "alignment": "straddling (type I), with the lower conduction edge in Cu₃TaTe₄ and the higher valence edge in Cu₃TaTe₄"}, "standard_errors": {}, "definitions": {"valence_offset_eV": "The film's valence edge less the substrate's.", "conduction_offset_eV": "The film's conduction edge less the substrate's.", "work_of_separation_J_per_m2": "The energy to part the interface into two relaxed slabs, with the film still strained.", "shortest_distance_across_A": "The shortest distance between an atom of the substrate and one of the film.", "interface_dipole_eV": "How far joining raises the film's levels against the substrate's, from where a common vacuum level puts them."}, "search": ["the learned potential PET-MAD, with D3's dispersion, relaxed 32 placings, and has a work of separation of 0.45 J/m² for this one, against its own bare slabs", "CsCl ends, before relaxing and in one cell of its face, in CsCl, CsCl at 2.9 Å", "Cu₃TaTe₄ ends, before relaxing and in one cell of its face, in CuTe, CuTaTe₂ at 2.2 Å (the cut goes through a plane of Cu₂Te₂, and leaves it partly filled, with CuTe)"], "other_endings": [], "bonding": "shortest distance across 2.24 Å (Cu–Cl, the film's atom first); contacts within 1.17 times their covalent radii and 0.7 Å of both atoms' shortest: Cu–Cl 2.1 per nm² at 2.24 Å, Te–Cs 6.3 per nm² at 3.64–4.24 Å", "structure": {"cell_A": [[0.0, 5.788, 0.0], [-8.185, 0.0, 0.0], [0.0, 0.0, 60.48]], "symbols": "Cs Cl Cs Cl Cs Cl Cs Cl Cs Cl Cs Cl Cs Cl Cs Cl Cs Cl Cs Cl Cs Cl Cs Cl Cs Cl Cs Cl Te Cu Cu Ta Te Te Te Cu Cu Te Cu Ta Te Te Te Cu Cu Te Cu Ta Te Te Te Cu Cu Te Cu Ta Te Te Te Cu Cu Te Cu Ta Te Te Te Cu Cu Te Cu Ta Te Te Cu Te", "substrate_atoms": 28, "positions_from_the_learned_potential_A": [[-4.09, 5.79, 7.39], [-2.05, 2.89, 7.41], [-4.08, 2.9, 10.28], [-2.05, 0.0, 10.25], [-4.09, 0.0, 13.19], [-2.05, 2.89, 13.19], [-4.09, 2.89, 16.08], [-2.05, 0.0, 16.08], [-4.09, 0.0, 18.97], [-2.05, 2.89, 18.97], [-4.14, 2.91, 21.78], [-2.03, 5.78, 21.96], [-4.06, 0.13, 24.63], [-1.84, 2.76, 25.51], [-8.18, 5.79, 7.39], [-6.14, 2.89, 7.41], [-8.18, 2.9, 10.28], [-6.14, 0.0, 10.25], [0.0, 0.0, 13.19], [-6.14, 2.89, 13.19], [0.0, 2.89, 16.08], [-6.14, 0.0, 16.08], [0.0, 0.0, 18.97], [-6.14, 2.89, 18.97], [-0.03, 2.88, 21.95], [-6.12, 5.78, 21.84], [-7.95, 5.76, 25.78], [-6.16, 2.82, 24.55], [-0.42, 3.94, 53.09], [-6.6, 2.62, 52.55], [-0.44, 5.33, 50.9], [-0.46, 2.44, 50.87], [-6.4, 0.89, 50.79], [-2.6, 0.96, 50.91], [-4.52, 3.95, 48.78], [-2.49, 2.36, 48.75], [-6.58, 2.42, 48.71], [-0.45, 3.96, 48.69], [-4.53, 5.33, 46.61], [-4.52, 2.44, 46.61], [-2.36, 0.92, 46.61], [-6.69, 0.93, 46.61], [-0.44, 3.96, 44.54], [-6.57, 2.4, 44.48], [-2.48, 2.4, 44.49], [-4.52, 3.95, 44.43], [-0.44, 5.33, 42.36], [-0.43, 2.44, 42.36], [-6.45, 0.92, 42.36], [-2.6, 0.93, 42.36], [-4.53, 3.96, 40.3], [-2.48, 2.4, 40.24], [-6.57, 2.4, 40.24], [-0.43, 3.95, 40.18], [-4.53, 5.33, 38.12], [-4.52, 2.44, 38.12], [-2.36, 0.92, 38.12], [-6.69, 0.93, 38.12], [-0.44, 3.96, 36.05], [-6.57, 2.4, 35.99], [-2.48, 2.4, 36.0], [-4.52, 3.95, 35.94], [-0.44, 5.33, 33.87], [-0.43, 2.44, 33.87], [-6.45, 0.92, 33.87], [-2.6, 0.93, 33.87], [-4.46, 3.94, 31.86], [-2.43, 2.35, 31.7], [-6.55, 2.43, 31.8], [-0.43, 3.96, 31.7], [-4.51, 5.37, 29.71], [-4.58, 2.46, 29.67], [-2.33, 1.0, 29.44], [-6.7, 0.94, 29.71], [-2.86, 2.55, 27.49], [-4.94, 3.98, 27.58]], "relaxed_positions_A": [[-4.09, 5.79, 7.39], [-2.05, 2.89, 7.41], [-4.08, 2.9, 10.28], [-2.05, 0.0, 10.25], [-4.09, 0.0, 13.19], [-2.05, 2.89, 13.19], [-4.09, 2.89, 16.08], [-2.05, 0.0, 16.08], [-4.09, 0.0, 18.97], [-2.05, 2.89, 18.97], [-4.14, 2.91, 21.77], [-2.03, 5.78, 21.95], [-4.05, 0.12, 24.62], [-1.84, 2.76, 25.51], [-8.18, 5.79, 7.39], [-6.14, 2.89, 7.41], [-8.18, 2.9, 10.28], [-6.14, 0.0, 10.25], [0.0, 0.0, 13.19], [-6.14, 2.89, 13.19], [0.0, 2.89, 16.08], [-6.14, 0.0, 16.08], [0.0, 0.0, 18.97], [-6.14, 2.89, 18.97], [-0.02, 2.88, 21.95], [-6.11, 5.78, 21.82], [-7.95, 5.75, 25.77], [-6.14, 2.82, 24.53], [-0.42, 3.95, 53.07], [-6.6, 2.63, 52.53], [-0.44, 5.33, 50.88], [-0.45, 2.45, 50.85], [-6.4, 0.89, 50.77], [-2.6, 0.96, 50.89], [-4.52, 3.95, 48.76], [-2.49, 2.36, 48.73], [-6.58, 2.42, 48.69], [-0.45, 3.97, 48.67], [-4.53, 5.34, 46.59], [-4.52, 2.45, 46.59], [-2.36, 0.92, 46.59], [-6.69, 0.94, 46.59], [-0.43, 3.96, 44.52], [-6.57, 2.41, 44.46], [-2.47, 2.4, 44.47], [-4.52, 3.96, 44.41], [-0.44, 5.34, 42.34], [-0.43, 2.45, 42.34], [-6.45, 0.92, 42.34], [-2.6, 0.94, 42.34], [-4.53, 3.96, 40.28], [-2.48, 2.41, 40.22], [-6.57, 2.4, 40.22], [-0.43, 3.96, 40.16], [-4.53, 5.34, 38.1], [-4.52, 2.45, 38.1], [-2.36, 0.92, 38.1], [-6.69, 0.94, 38.1], [-0.43, 3.96, 36.03], [-6.57, 2.41, 35.97], [-2.47, 2.4, 35.98], [-4.52, 3.96, 35.92], [-0.44, 5.34, 33.85], [-0.43, 2.45, 33.85], [-6.45, 0.92, 33.86], [-2.6, 0.94, 33.85], [-4.48, 3.96, 31.86], [-2.45, 2.39, 31.69], [-6.55, 2.44, 31.79], [-0.43, 3.97, 31.68], [-4.52, 5.37, 29.71], [-4.58, 2.46, 29.67], [-2.34, 1.0, 29.45], [-6.71, 0.94, 29.7], [-2.86, 2.55, 27.5], [-4.92, 3.98, 27.58]], "largest_force_eV_per_A": 0.023}, "notes_on_the_results": {"warnings": ["Cu₃TaTe₄'s bare levels, and so the dipole, are those of its partly filled plane, and may be far from a real surface's. So may the line-up, where the crystals hardly bond.", "Alone, the slab of Cu₃TaTe₄ has rearranged, moving an atom of Cu by 3.1 Å. Its bare levels are that slab's, and the work is measured against it.", "The joined cell is the search's own, and wasn't started again from the lower bare film, so it may not be the lowest. A lower one would have a higher work, and could have another line-up and dipole.", "The comparison with measurements had each search's own bare slabs and joined cell, so it doesn't test a work that is found this way."], "why_null": "Values of interface_dipole_eV that aren't known to be sound are left out."}, "run_times": ["structure search with the learned potential PET-MAD and D3 (76 atoms): 142 s on 16 vCPUs (AMD EPYC).", "r²SCAN+rVV10 potentials and edges of a bulk crystal in our DFT code, 2 runs (2 to 8 atoms): 5 to 8 s each on 16 vCPUs (AMD EPYC).", "HSE06 band edges of a bulk crystal in our DFT code, 2 runs (2 to 8 atoms): 5 to 18 s each on 16 vCPUs (AMD EPYC).", "r²SCAN+rVV10 relaxation of a slab in our DFT code, 3 runs (28 to 76 atoms): 17 to 192 s each on 16 vCPUs (AMD EPYC, Intel Xeon).", "r²SCAN+rVV10 single point of a slab in our DFT code, 3 runs (28 to 76 atoms): 25 to 115 s each on 16 vCPUs (AMD EPYC, Intel Xeon).", "r²SCAN+rVV10 relaxation of the film that starts from the table's slab in our DFT code (48 atoms): 249 s on 16 vCPUs (Intel Xeon).", "r²SCAN+rVV10 single point of the film that starts from the table's slab in our DFT code (48 atoms): 78 s on 16 vCPUs (Intel Xeon).", "HSE06 band edges of CsCl, at listed points and over the zone, in our DFT code (2 atoms): 7 s on 16 vCPUs (AMD EPYC).", "HSE06 band edges of Cu₃TaTe₄, at listed points and over the zone, in our DFT code (8 atoms): 28 s on 16 vCPUs (AMD EPYC)."]}